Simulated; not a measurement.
{"series": "Adsorption of compounds of Al on GaN(0001), with OH on three in four of the top Ga atoms and H₂O on the rest", "what_changes": "the ligands", "about": "These values are gathered from the members' own records, and the series may have further members that aren't given here. A pair of members is compared in the methods that have both. The methods disagree on it if two put it in opposite orders, each by more than any stated margin, and it's otherwise too close to tell if one is within that margin. Signs are counted likewise. A percentage is null where the mean size is within the margin. Agreement between methods doesn't show that they're right.", "quantities": [{"quantity": "adsorption energy, in eV", "methods_and_checks": ["Plane-wave PAW DFT, with one adsorbate in a periodic slab's cell. A learned potential proposed the poses, r²SCAN+rVV10 relaxed the best, and the other functionals took its lowest structure, which they relaxed again on metals and left as it was elsewhere, so another form may be lower in them. Each value is for the lowest structure found in which the adsorbate stays whole, counted from the clean slab and the free adsorbate, and is negative for binding. A member that reacted in every start, or in effect in its lowest structure, is missing. Reactions weren't searched for and no barrier was calculated, so a member with no remark on a lower product may be only metastable too. Members can also differ in their cell, as each one's coverage shows, and unlike surfaces in their slab's thickness and in how fully they're ended."], "members": [{"member": "AlCl3", "note": "1.0 per nm²; Al bonded to the surface's O at 1.93 Å, hydrogen-bonded, with 1 O–H bond of the slab opened; counted from a metastable form of the clean slab; counted from the monomer, though its vapour can be largely dimers; its class is unchecked against measurements", "r²SCAN+rVV10": -2.95, "rev-vdW-DF2": -2.54, "RPBE-D3": -2.22, "HSE06-D3": -3.05, "ωB97M-V": -2.93}, {"member": "AlMe2Cl", "note": "1.0 per nm²; Al bonded to the surface's O at 1.87 Å, hydrogen-bonded; counted from a metastable form of the clean slab; counted from the monomer, though its vapour can be largely dimers; its class is unchecked against measurements", "r²SCAN+rVV10": -1.75, "rev-vdW-DF2": -1.49, "RPBE-D3": -1.34, "HSE06-D3": -1.8, "ωB97M-V": -1.67}, {"member": "AlMe3", "note": "1.0 per nm²; Al bonded to the surface's O at 1.91 Å; counted from a metastable form of the clean slab; counted from the monomer, though its vapour can be largely dimers; the search also met a lower product of a reaction, at -1.40 eV in r²SCAN+rVV10; that product may have a partly filled band, so its energy may depend more than usual on the coverage; its class is unchecked against measurements; its own record has a doubt", "r²SCAN+rVV10": -1.35, "rev-vdW-DF2": -1.08, "RPBE-D3": -0.96, "HSE06-D3": -1.37, "ωB97M-V": -1.27}, {"member": "AlMe2(OiPr)", "note": "1.0 per nm²; Al bonded to the surface's O at 1.85 Å, hydrogen-bonded; counted from a metastable form of the clean slab; counted from the monomer, though its vapour can be largely dimers; the search also met a lower product of a reaction, at -2.26 eV in r²SCAN+rVV10; its class is unchecked against measurements", "r²SCAN+rVV10": -2.18, "rev-vdW-DF2": -1.87, "RPBE-D3": -1.81, "HSE06-D3": -2.15, "ωB97M-V": -2.11}, {"member": "AlEt3", "note": "1.0 per nm²; Al bonded to the surface's O at 1.94 Å; counted from a metastable form of the clean slab; counted from the monomer, though its vapour can be largely dimers; the search also met a lower product of a reaction, at -1.92 eV in r²SCAN+rVV10; its class is unchecked against measurements", "r²SCAN+rVV10": -1.34, "rev-vdW-DF2": -1.02, "RPBE-D3": -0.99, "HSE06-D3": -1.29, "ωB97M-V": -1.3}], "agreement": {"margin": 0.05, "all methods": {"on_each_member's_sign": {"agree": 5, "disagree": 0}, "on_each_pair's_order": {"agree": 9, "disagree": 0, "too_close_to_tell": 1}}, "rev-vdW-DF2 against r²SCAN+rVV10": {"on_each_member's_sign": {"agree": 5, "disagree": 0}, "on_each_pair's_order": {"agree": 9, "disagree": 0, "too_close_to_tell": 1}, "mean_difference": 0.314, "mean_absolute_difference_as_percent_of_the_mean_size": 16.4, "mean_absolute_difference_in_changes_between_members_as_percent_of_their_mean_size": 8.6}, "RPBE-D3 against r²SCAN+rVV10": {"on_each_member's_sign": {"agree": 5, "disagree": 0}, "on_each_pair's_order": {"agree": 9, "disagree": 0, "too_close_to_tell": 1}, "mean_difference": 0.45, "mean_absolute_difference_as_percent_of_the_mean_size": 23.5, "mean_absolute_difference_in_changes_between_members_as_percent_of_their_mean_size": 19.8}, "HSE06-D3 against r²SCAN+rVV10": {"on_each_member's_sign": {"agree": 5, "disagree": 0}, "on_each_pair's_order": {"agree": 9, "disagree": 0, "too_close_to_tell": 1}, "mean_difference": -0.018, "mean_absolute_difference_as_percent_of_the_mean_size": 2.6, "mean_absolute_difference_in_changes_between_members_as_percent_of_their_mean_size": 9.4}, "ωB97M-V against r²SCAN+rVV10": {"on_each_member's_sign": {"agree": 5, "disagree": 0}, "on_each_pair's_order": {"agree": 9, "disagree": 0, "too_close_to_tell": 1}, "mean_difference": 0.058, "mean_absolute_difference_as_percent_of_the_mean_size": 3.0, "mean_absolute_difference_in_changes_between_members_as_percent_of_their_mean_size": 4.0}}}]}